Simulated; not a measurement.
{"material": "P-3m1 Co₂AlSi₂(0001) on Fm-3m CdO(100)", "family": "metals on semiconductors and insulators", "design": {"substrate": "CdO", "film": "Co2AlSi2", "fit": 1}, "method": "One abrupt interface between two stoichiometric slabs in vacuum, at 0 K, with the film strained to the substrate. Indices are on the axes of each space group's standard setting. Each crystal was relaxed beforehand in r²SCAN+rVV10 in VASP. The learned potential PET-MAD ranked its faces and endings, and with D3 chose the arrangement, and but for magnetic metals and some other magnets set the film's thinning and inner displacements and each slab's far face, which DFT holds as they are. r²SCAN+rVV10 in our DFT code (PAW, 480 eV, dipole correction) relaxed up to 6 Å on each side of the interface, and the same atoms of each slab alone, for up to three pairs of endings. The values are those of the pair with the highest work of separation less the cost of its two cuts, which is the potential's less what the bare slabs gain in DFT. Band edges are those of the unstrained bulk crystals in HSE06, plus any spin–orbit shift from r²SCAN in VASP, lined up by the atoms' potentials in each slab's middle, and followed to the interface along any field there.", "check_against_measurements": {"summary": "The barriers were compared with published measurements on 249 pairs, whatever face was measured and with a pair's two barriers related by its measured gap, and were 0.45 eV off for electrons and 0.53 for holes (root mean square), with the largest misses on wide gaps. Their differences between two substrates under one metal beat predicting none, though for electrons only narrowly without the gaps of over 5 eV, but those between two metals on one substrate didn't: they were 0.44 eV off against 0.38, though 70% of those measured at 0.2 eV or more had the right sign. The works were compared with those of 62 pairs, mostly from liquid drops on ceramics or glass and then raised by 28% (the median by which the solid metals' calculated surface energies exceed their liquids' measured surface tensions), and were 0.76 J/m² too high on average, most of all on nitrides, SiC and diamond, and their differences were worse than predicting none (1.04 against 0.54 J/m²). The dipole is unchecked. Where two metals' barriers were calculated to differ by 0.65 eV or more, the measured difference was typically a third of that, so a ranking of metals is the calculation's, and may not hold in real contacts. The 25 electron barriers that were calculated at 0.6 eV or less, with 1.5 eV or more for holes, were 0.5 eV too low on average. About a fifth of the library was added after this comparison: most of its magnets, ordered alloys and semimetals, every crystal of over 24 atoms, and those with Pr, Nd or a noble gas. Eleven electron barriers with those metals, seven of them Cr's, were then 0.77 eV off, or 0.43 without Cr on BN, which was 2.2 eV too low. Three more were stopped unfinished.", "properties": {"electron barrier": {"bar": "missed, with an error in a change of substrate of 0.63 eV, against a bar of 0.40 and 1.31 for predicting no change", "least_change_taken_as_resolved": "0.65 eV"}, "hole barrier": {"bar": "missed, with an error in a change of substrate of 0.80 eV, against a bar of 0.40 and 1.71 for predicting no change", "least_change_taken_as_resolved": "0.8 eV"}}, "failed": {"a barrier's change between two metals on one substrate": "an error of 0.44 eV, against a bar of 0.40 and 0.38 for predicting no change", "work of separation": "an error in a change of 1.04 J/m², against a bar of 0.45 and 0.54 for predicting no change"}}, "known_limit": "Against measurements of liquid metals on crystals with a gap, this method's works of separation did worse than predicting no change. They are those of ideal, clean faces, and can be many times the measured ones, above all on diamond, SiC and nitrides. Our DFT code often warns that a k-mesh, which is shifted off Γ, lacks the crystal's symmetry. For 107 bulk crystals with that warning, the HSE06 gaps were within 0.1 eV of VASP's. Its effect on the slabs is untested.", "warnings": ["Nothing tests how far the two crystals would react in time, or whether this interface could be grown. Other faces, endings or oxygen contents can give very different values."], "caution": "Some of these results are doubtful; see the notes after them.", "substrate": {"formula": "CdO", "space_group": "Fm-3m", "lattice_lengths_A": [4.706, 4.706, 4.706], "face": "(100)", "cells_in_the_ending": 1, "outer_planes_before_relaxing": "CdO, CdO at 2.4 Å", "on_the_relaxed_bare_face": "each element's outermost atom lies at a depth of 0.0 Å for O and 0.0 Å for Cd", "hse06_gap_eV": 0.88, "r2scan_rvv10_gap_without_spin_orbit_coupling_eV": 0.06, "spin_orbit_coupling_included": true, "bare_ionisation_energy_eV": 5.72, "bare_electron_affinity_eV": 4.84}, "film": {"formula": "Co2AlSi2", "space_group": "P-3m1", "lattice_lengths_A": [3.884, 3.884, 4.58], "face": "(0001)", "cells_in_the_ending": 1, "outer_planes_before_relaxing": "Si, Co at 0.9 Å, Al at 1.6 Å, Co at 2.3 Å", "on_the_relaxed_bare_face": "each element's outermost atom lies at a depth of 0.0 Å for Si, 0.8 Å for Co and 1.4 Å for Al", "note": "The lattice lengths are the unstrained crystal's, and the bare levels the strained film's.", "bare_work_function_eV": 5.14}, "fit": "5 cells of Co₂AlSi₂(0001) on 6 of CdO(100), with [1-100] along [011], in 66.4 Å² and 195 atoms; the film is strained by +2.8% and −1.1% in the plane and −0.2% along its normal", "values": {"electron_barrier_eV": -1.26, "hole_barrier_eV": 2.14, "work_of_separation_J_per_m2": 1.89, "shortest_distance_across_A": 1.75, "interface_dipole_eV": 1.57}, "standard_errors": {"electron_barrier_eV": 1.26, "hole_barrier_eV": 1.26, "interface_dipole_eV": 1.26}, "definitions": {"electron_barrier_eV": "The substrate's conduction edge less the Fermi level.", "hole_barrier_eV": "The Fermi level less the substrate's valence edge.", "work_of_separation_J_per_m2": "The energy to part the interface into two relaxed slabs, with the film still strained.", "shortest_distance_across_A": "The shortest distance between an atom of the substrate and one of the film.", "interface_dipole_eV": "How far joining raises the film's levels against the substrate's, from where a common vacuum level puts them.", "standard_errors": "Rough allowances for tied endings, a field in a slab, charge in r²SCAN's bands or a semimetal's gap on the k-mesh. They aren't statistical, and leave out the method's own error."}, "search": ["the learned potential PET-MAD, with D3's dispersion, relaxed 32 placings, and has a work of separation of 2.07 J/m² for this one", "CdO ends, before relaxing and in one cell of its face, in CdO, CdO at 2.4 Å", "Co₂AlSi₂ ends, before relaxing and in one cell of its face, in Si, Co at 0.9 Å, Al at 1.6 Å, Co at 2.3 Å"], "other_endings": [], "bonding": "shortest distance across 1.75 Å (Si–O, the film's atom first); contacts within 1.17 times their covalent radii and 0.7 Å of both atoms' shortest: Si–O 6.0 per nm² at 1.75 Å, Si–Cd 3.0 per nm² at 2.64–2.75 Å, Co–Cd 7.5 per nm² at 2.83–3.02 Å", "structure": {"cell_A": [[-6.655, 0.0, 0.0], [-3.327, -9.982, 0.0], [0.0, 0.0, 50.4]], "symbols": "Cd O Cd O Cd O Cd O Cd O Cd O Cd O Cd O Cd O Cd O Cd O Cd O Cd O Cd O Cd O Cd O Cd O Cd O Cd O Cd O Cd O Cd O Cd O Cd O Cd O Cd O Cd O Cd O Cd O Cd O Cd O Cd O Cd O Cd O Cd O Cd O Cd O Cd O Cd O Cd O Cd O Cd O Cd O Cd O Cd O Cd O Cd O Cd O Cd O Cd O Cd O Cd O Cd O Cd O Cd O Cd O Cd O Cd O Cd O Cd O Si Co Al Co Si Si Co Al Co Si Si Co Al Co Si Si Co Al Co Si Si Co Al Co Si Si Co Al Co Si Si Co Al Co Si Si Co Al Co Si Si Co Al Co Si Si Co Al Co Si Si Co Al Co Si Si Co Al Co Si Si Co Al Co Si Si Co Al Co Si Si Co Al Co Si", "substrate_atoms": 120, "positions_from_the_learned_potential_A": [[-4.99, -4.99, 7.52], [-6.66, -6.66, 7.51], [-6.66, -6.66, 9.84], [-5.0, -4.99, 9.86], [-4.99, -4.99, 12.18], [-6.65, -6.65, 12.18], [-6.65, -6.65, 14.54], [-4.99, -4.99, 14.54], [-4.99, -4.99, 16.89], [-6.65, -6.65, 16.89], [-6.65, -6.65, 19.24], [-4.99, -4.99, 19.24], [-4.99, -4.99, 21.6], [-6.65, -6.65, 21.6], [-6.65, -6.65, 23.95], [-4.99, -4.99, 23.95], [-4.97, -4.98, 26.19], [-6.74, -6.69, 26.43], [-6.63, -6.42, 28.68], [-4.91, -5.02, 28.35], [-4.99, -1.67, 7.52], [-6.66, -3.33, 7.51], [-6.66, -3.33, 9.84], [-5.0, -1.67, 9.86], [-4.99, -1.66, 12.18], [-6.65, -3.33, 12.18], [-6.65, -3.33, 14.54], [-4.99, -1.66, 14.54], [-4.99, -1.66, 16.89], [-6.65, -3.33, 16.89], [-6.65, -3.33, 19.24], [-4.99, -1.66, 19.24], [-4.99, -1.66, 21.6], [-6.65, -3.33, 21.6], [-6.65, -3.33, 23.95], [-4.99, -1.66, 23.95], [-4.97, -1.67, 26.19], [-6.75, -3.33, 26.36], [-6.54, -3.33, 28.59], [-4.9, -1.63, 28.35], [-8.32, -4.99, 7.52], [-3.33, -6.66, 7.51], [-3.33, -6.66, 9.84], [-1.67, -4.99, 9.86], [-1.66, -4.99, 12.18], [-3.33, -6.65, 12.18], [-3.33, -6.65, 14.54], [-1.66, -4.99, 14.54], [-1.66, -4.99, 16.89], [-3.33, -6.65, 16.89], [-3.33, -6.65, 19.24], [-1.66, -4.99, 19.24], [-1.66, -4.99, 21.6], [-3.33, -6.65, 21.6], [-3.33, -6.65, 23.95], [-1.66, -4.99, 23.95], [-1.68, -5.01, 26.23], [-3.26, -6.74, 26.41], [-3.35, -6.66, 28.68], [-1.74, -4.98, 29.0], [-1.66, -1.67, 7.52], [-3.33, -3.33, 7.51], [-3.33, -3.33, 9.84], [-1.67, -1.67, 9.86], [-1.66, -1.66, 12.18], [-3.33, -3.33, 12.18], [-3.33, -3.33, 14.54], [-1.66, -1.66, 14.54], [-1.66, -1.66, 16.89], [-3.33, -3.33, 16.89], [-3.33, -3.33, 19.24], [-1.66, -1.66, 19.24], [-1.66, -1.66, 21.6], [-3.33, -3.33, 21.6], [-3.33, -3.33, 23.95], [-1.66, -1.66, 23.95], [-1.68, -1.65, 26.24], [-3.22, -3.33, 26.36], [-3.44, -3.33, 28.71], [-1.74, -1.68, 29.0], [-4.99, -8.32, 7.52], [-3.33, -0.0, 7.51], [-3.33, -0.0, 9.84], [-5.0, -8.32, 9.86], [-4.99, -8.32, 12.18], [-3.33, -0.0, 12.18], [-3.33, -0.0, 14.54], [-4.99, -8.32, 14.54], [-4.99, -8.32, 16.89], [-3.33, -0.0, 16.89], [-3.33, -0.0, 19.24], [-4.99, -8.32, 19.24], [-4.99, -8.32, 21.6], [-3.33, -0.0, 21.6], [-3.33, -0.0, 23.95], [-4.99, -8.32, 23.95], [-4.99, -8.27, 26.27], [-6.58, -9.9, 26.41], [-6.67, -9.98, 28.68], [-5.11, -8.12, 29.0], [-8.32, -8.32, 7.52], [-6.66, -0.0, 7.51], [-0.0, -0.0, 9.84], [-8.32, -8.32, 9.86], [-8.32, -8.32, 12.18], [0.0, 0.0, 12.18], [0.0, 0.0, 14.54], [-8.32, -8.32, 14.54], [-8.32, -8.32, 16.89], [0.0, 0.0, 16.89], [0.0, 0.0, 19.24], [-8.32, -8.32, 19.24], [-8.32, -8.32, 21.6], [0.0, 0.0, 21.6], [0.0, 0.0, 23.95], [-8.32, -8.32, 23.95], [-8.32, -8.37, 26.27], [-3.41, -9.95, 26.45], [-6.62, -0.24, 28.69], [-8.43, -8.5, 28.99], [-3.0, -7.31, 42.89], [-8.54, -9.31, 42.14], [-7.44, -7.31, 41.49], [-3.01, -7.31, 40.61], [-8.57, -9.31, 39.82], [-2.99, -7.32, 38.39], [-8.55, -9.32, 37.56], [-7.44, -7.32, 36.82], [-3.01, -7.32, 36.08], [-8.56, -9.31, 35.24], [-2.99, -7.32, 33.84], [-8.55, -9.31, 33.0], [-7.42, -7.29, 32.21], [-3.02, -7.27, 31.58], [-8.46, -8.97, 30.64], [-6.33, -9.31, 42.89], [-1.89, -1.32, 42.14], [-4.11, -9.31, 41.49], [-6.33, -9.31, 40.61], [-1.91, -1.32, 39.82], [-6.32, -9.31, 38.39], [-1.89, -1.33, 37.56], [-4.11, -9.32, 36.82], [-6.34, -9.32, 36.08], [-1.9, -1.33, 35.25], [-6.32, -9.32, 33.83], [-1.9, -1.34, 33.03], [-4.09, -9.35, 32.18], [-6.35, -9.36, 31.58], [-1.88, -1.45, 30.7], [-3.0, -3.32, 42.89], [-1.89, -5.31, 42.14], [-7.44, -3.32, 41.49], [-3.01, -3.32, 40.61], [-1.91, -5.31, 39.82], [-2.99, -3.32, 38.39], [-1.89, -5.32, 37.56], [-7.44, -3.33, 36.82], [-3.01, -3.33, 36.08], [-1.91, -5.32, 35.25], [-3.0, -3.32, 33.85], [-1.9, -5.32, 33.03], [-7.44, -3.33, 32.24], [-3.02, -3.33, 31.59], [-1.89, -5.22, 30.7], [-6.33, -1.32, 42.89], [-5.21, -3.32, 42.14], [-4.11, -1.32, 41.49], [-6.33, -1.32, 40.61], [-5.24, -3.32, 39.82], [-6.32, -1.33, 38.39], [-5.22, -3.33, 37.56], [-4.11, -1.33, 36.82], [-6.34, -1.33, 36.08], [-5.24, -3.32, 35.27], [-6.32, -1.32, 33.82], [-5.23, -3.33, 33.06], [-4.13, -1.33, 32.14], [-6.35, -1.35, 31.54], [-5.22, -3.33, 30.86], [-6.33, -5.32, 42.89], [-5.21, -7.31, 42.14], [-4.11, -5.31, 41.49], [-6.33, -5.31, 40.61], [-5.24, -7.31, 39.82], [-6.32, -5.32, 38.39], [-5.22, -7.32, 37.56], [-4.11, -5.32, 36.82], [-6.34, -5.32, 36.08], [-5.24, -7.32, 35.24], [-6.31, -5.33, 33.83], [-5.22, -7.33, 33.01], [-4.13, -5.33, 32.16], [-6.35, -5.32, 31.54], [-5.15, -7.64, 30.65]], "relaxed_positions_A": [[-4.99, -4.99, 7.52], [-6.66, -6.66, 7.51], [-6.66, -6.66, 9.84], [-5.0, -4.99, 9.86], [-4.99, -4.99, 12.18], [-6.65, -6.65, 12.18], [-6.65, -6.65, 14.54], [-4.99, -4.99, 14.54], [-4.99, -4.99, 16.89], [-6.65, -6.65, 16.89], [-6.65, -6.65, 19.24], [-4.99, -4.99, 19.24], [-4.99, -4.99, 21.6], [-6.65, -6.65, 21.6], [-6.65, -6.65, 23.95], [-4.99, -4.99, 23.95], [-4.96, -4.98, 26.18], [-6.74, -6.69, 26.41], [-6.62, -6.4, 28.69], [-4.92, -5.0, 28.31], [-4.99, -1.67, 7.52], [-6.66, -3.33, 7.51], [-6.66, -3.33, 9.84], [-5.0, -1.67, 9.86], [-4.99, -1.66, 12.18], [-6.65, -3.33, 12.18], [-6.65, -3.33, 14.54], [-4.99, -1.66, 14.54], [-4.99, -1.66, 16.89], [-6.65, -3.33, 16.89], [-6.65, -3.33, 19.24], [-4.99, -1.66, 19.24], [-4.99, -1.66, 21.6], [-6.65, -3.33, 21.6], [-6.65, -3.33, 23.95], [-4.99, -1.66, 23.95], [-4.96, -1.67, 26.18], [-6.76, -3.33, 26.34], [-6.56, -3.33, 28.59], [-4.92, -1.66, 28.31], [-8.32, -4.99, 7.52], [-3.33, -6.66, 7.51], [-3.33, -6.66, 9.84], [-1.67, -4.99, 9.86], [-1.66, -4.99, 12.18], [-3.33, -6.65, 12.18], [-3.33, -6.65, 14.54], [-1.66, -4.99, 14.54], [-1.66, -4.99, 16.89], [-3.33, -6.65, 16.89], [-3.33, -6.65, 19.24], [-1.66, -4.99, 19.24], [-1.66, -4.99, 21.6], [-3.33, -6.65, 21.6], [-3.33, -6.65, 23.95], [-1.66, -4.99, 23.95], [-1.69, -5.01, 26.25], [-3.26, -6.74, 26.4], [-3.34, -6.66, 28.72], [-1.73, -4.97, 28.96], [-1.66, -1.67, 7.52], [-3.33, -3.33, 7.51], [-3.33, -3.33, 9.84], [-1.67, -1.67, 9.86], [-1.66, -1.66, 12.18], [-3.33, -3.33, 12.18], [-3.33, -3.33, 14.54], [-1.66, -1.66, 14.54], [-1.66, -1.66, 16.89], [-3.33, -3.33, 16.89], [-3.33, -3.33, 19.24], [-1.66, -1.66, 19.24], [-1.66, -1.66, 21.6], [-3.33, -3.33, 21.6], [-3.33, -3.33, 23.95], [-1.66, -1.66, 23.95], [-1.69, -1.65, 26.25], [-3.22, -3.33, 26.33], [-3.45, -3.33, 28.77], [-1.73, -1.68, 28.95], [-4.99, -8.32, 7.52], [-3.33, -0.0, 7.51], [-3.33, -0.0, 9.84], [-5.0, -8.32, 9.86], [-4.99, -8.32, 12.18], [-3.33, 0.0, 12.18], [-3.33, 0.0, 14.54], [-4.99, -8.32, 14.54], [-4.99, -8.32, 16.89], [-3.33, 0.0, 16.89], [-3.33, 0.0, 19.24], [-4.99, -8.32, 19.24], [-4.99, -8.32, 21.6], [-3.33, 0.0, 21.6], [-3.33, 0.0, 23.95], [-4.99, -8.32, 23.95], [-5.0, -8.27, 26.3], [-6.59, -9.9, 26.4], [-6.67, -9.98, 28.72], [-5.12, -8.1, 28.95], [-8.32, -8.32, 7.52], [-6.66, -0.0, 7.51], [-0.0, -0.0, 9.84], [-8.32, -8.32, 9.86], [-8.32, -8.32, 12.18], [0.0, 0.0, 12.18], [0.0, 0.0, 14.54], [-8.32, -8.32, 14.54], [-8.32, -8.32, 16.89], [0.0, 0.0, 16.89], [0.0, 0.0, 19.24], [-8.32, -8.32, 19.24], [-8.32, -8.32, 21.6], [0.0, 0.0, 21.6], [0.0, 0.0, 23.95], [-8.32, -8.32, 23.95], [-8.32, -8.37, 26.3], [-3.41, -9.95, 26.42], [-6.62, -0.26, 28.7], [-8.44, -8.53, 28.94], [-2.99, -7.32, 42.91], [-8.53, -9.31, 42.17], [-7.43, -7.32, 41.51], [-2.99, -7.32, 40.63], [-8.55, -9.31, 39.85], [-2.98, -7.32, 38.41], [-8.53, -9.32, 37.58], [-7.43, -7.33, 36.84], [-3.0, -7.33, 36.1], [-8.55, -9.32, 35.24], [-2.98, -7.32, 33.84], [-8.54, -9.31, 33.01], [-7.41, -7.31, 32.21], [-3.02, -7.25, 31.54], [-8.49, -8.98, 30.63], [-6.31, -9.31, 42.91], [-1.87, -1.33, 42.17], [-4.1, -9.31, 41.51], [-6.32, -9.31, 40.63], [-1.9, -1.33, 39.85], [-6.31, -9.32, 38.41], [-1.88, -1.34, 37.58], [-4.1, -9.32, 36.84], [-6.32, -9.32, 36.1], [-1.89, -1.34, 35.25], [-6.31, -9.32, 33.84], [-1.88, -1.33, 33.03], [-4.08, -9.33, 32.19], [-6.35, -9.39, 31.54], [-1.87, -1.45, 30.68], [-2.99, -3.32, 42.91], [-1.87, -5.32, 42.17], [-7.43, -3.32, 41.51], [-2.99, -3.32, 40.63], [-1.9, -5.32, 39.85], [-2.98, -3.33, 38.41], [-1.88, -5.33, 37.58], [-7.43, -3.33, 36.84], [-3.0, -3.33, 36.1], [-1.89, -5.33, 35.25], [-2.98, -3.33, 33.86], [-1.88, -5.32, 33.03], [-7.43, -3.33, 32.24], [-3.01, -3.33, 31.57], [-1.87, -5.21, 30.68], [-6.31, -1.33, 42.91], [-5.2, -3.32, 42.17], [-4.1, -1.33, 41.51], [-6.32, -1.33, 40.63], [-5.22, -3.32, 39.85], [-6.31, -1.33, 38.41], [-5.2, -3.33, 37.58], [-4.1, -1.34, 36.84], [-6.32, -1.34, 36.1], [-5.23, -3.33, 35.28], [-6.32, -1.31, 33.84], [-5.22, -3.33, 33.08], [-4.12, -1.34, 32.22], [-6.33, -1.32, 31.51], [-5.23, -3.33, 30.87], [-6.31, -5.32, 42.91], [-5.2, -7.32, 42.17], [-4.1, -5.32, 41.51], [-6.32, -5.32, 40.63], [-5.22, -7.32, 39.85], [-6.31, -5.33, 38.41], [-5.2, -7.33, 37.58], [-4.1, -5.33, 36.84], [-6.32, -5.33, 36.1], [-5.23, -7.33, 35.24], [-6.31, -5.34, 33.84], [-5.21, -7.33, 33.01], [-4.12, -5.32, 32.22], [-6.33, -5.34, 31.5], [-5.17, -7.64, 30.64]], "largest_force_eV_per_A": 0.02}, "notes_on_the_results": {"warnings": ["r²SCAN all but closes CdO's gap, so its edges are less sure.", "The Fermi level has reached r²SCAN's own conduction band, whose carriers hold it back, so the barriers are less sure. The edges are read just behind the relaxed atoms.", "A negative barrier's size isn't reliable, since the edges were corrected after the charge had settled, and the k-mesh misses the band's extremum. It means that there is little or no barrier, and that the other is about the gap."]}, "run_times": ["structure search with the learned potential PET-MAD and D3 (195 atoms): 314 s on 16 vCPUs (AMD EPYC).", "r²SCAN+rVV10 potentials and edges of a bulk crystal in our DFT code (2 atoms): 6 s on 16 vCPUs (AMD EPYC).", "HSE06 band edges of a bulk crystal in our DFT code (2 atoms): 5 s on 16 vCPUs (AMD EPYC).", "r²SCAN+rVV10 relaxation of a slab in our DFT code, 3 runs (75 to 195 atoms): 58 to 1,209 s each on 16 vCPUs (AMD EPYC).", "r²SCAN+rVV10 single point of a slab in our DFT code (195 atoms): 482 s on 60 vCPUs (AMD EPYC).", "r²SCAN+rVV10 single point of a slab in our DFT code, 2 runs (75 to 120 atoms): 75 to 265 s each on 16 vCPUs (AMD EPYC)."]}